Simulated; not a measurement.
{"material": "Fm-3m SrCl₂(110) on P2₁/c Ba₃As₁₄(010)", "family": "junctions of semiconductors and insulators", "design": {"substrate": "Ba3As14", "film": "SrCl2", "fit": 1}, "method": "One abrupt interface between two stoichiometric slabs in vacuum, at 0 K, with the film strained to the substrate. Indices are on the axes of each space group's standard setting. Each crystal was relaxed beforehand in r²SCAN+rVV10 in VASP. The learned potential PET-MAD ranked its faces and endings, and with D3 chose the arrangement, and but for magnetic metals and some other magnets set the film's thinning and inner displacements and each slab's far face, which DFT holds as they are. r²SCAN+rVV10 in our DFT code (PAW, 480 eV, dipole correction) relaxed up to 6 Å on each side of the interface, and the same atoms of each slab alone, for up to three pairs of endings. The values are those of the pair with the highest work of separation less the cost of its two cuts, which is the potential's less what the bare slabs gain in DFT. Band edges are those of the unstrained bulk crystals in HSE06, plus any spin–orbit shift from r²SCAN in VASP, lined up by the atoms' potentials in each slab's middle, and followed to the interface along any field there.", "check_against_measurements": {"summary": "The valence offsets were compared with published measurements on 103 pairs, whatever face was measured, and the conduction offsets on 40, many of them derived from measured gaps. They were 0.91 and 0.93 eV off (root mean square). Half of the valence offsets were within 0.38 eV, but 19 missed by over 1 eV, and the worst by 3.9 eV. Sorted afterwards, those with a face that is said to be made neutral by a partly filled plane, or with a warning of a field, did no better than predicting no change, and those with a gap of over 6 eV were about 1.2 eV off. The work and the dipole are unchecked. About a fifth of the library was added after this comparison: most of its magnets, ordered alloys and semimetals, every crystal of over 24 atoms, and those with Pr, Nd or a noble gas.", "properties": {"valence offset": {"bar": "missed, with a mean error in a change of 0.92 eV, against a bar of 0.35 and 1.76 for predicting no change", "least_change_taken_as_resolved": "0.95 eV"}, "conduction offset": {"bar": "missed, with a mean error in a change of 0.70 eV, against a bar of 0.35 and 1.42 for predicting no change", "least_change_taken_as_resolved": "0.95 eV"}}}, "known_limit": "Our DFT code often warns that a k-mesh, which is shifted off Γ, lacks the crystal's symmetry. For 107 bulk crystals with that warning, the HSE06 gaps were within 0.1 eV of VASP's. Its effect on the slabs is untested.", "warnings": ["Only those faces of Ba₃As₁₄ that have small cells were tried, so it may have one of lower energy.", "Nothing tests how far the two crystals would react in time, or whether this interface could be grown. Other faces, endings or oxygen contents can give very different values."], "caution": "Some of these results are doubtful; see the notes after them.", "substrate": {"formula": "Ba3As14", "space_group": "P2_1/c", "lattice_lengths_A": [6.878, 13.681, 12.175], "face": "(010)", "cells_in_the_ending": 1, "outer_planes_before_relaxing": "As, As at 0.8 Å, As at 1.3 Å, BaAs at 1.8 Å (the cut goes through a plane of As₂, and leaves it partly filled, with As)", "on_the_relaxed_bare_face": "each element's outermost atom lies at a depth of 0.0 Å for As and 2.1 Å for Ba", "hse06_gap_eV": 1.76, "r2scan_rvv10_gap_without_spin_orbit_coupling_eV": 1.4, "spin_orbit_coupling_included": true, "bare_ionisation_energy_eV": 5.55, "bare_electron_affinity_eV": 3.79}, "film": {"formula": "SrCl2", "space_group": "Fm-3m", "lattice_lengths_A": [6.962, 6.962, 6.962], "face": "(110)", "cells_in_the_ending": 1, "outer_planes_before_relaxing": "SrCl₂, SrCl₂ at 2.5 Å", "on_the_relaxed_bare_face": "each element's outermost atom lies at a depth of 0.0 Å for Cl and 0.3 Å for Sr", "note": "The lattice lengths are the unstrained crystal's, and the bare levels the strained film's.", "hse06_gap_eV": 6.65, "r2scan_rvv10_gap_without_spin_orbit_coupling_eV": 5.85, "spin_orbit_coupling_included": true, "bare_ionisation_energy_eV": 7.22, "bare_electron_affinity_eV": 0.57}, "fit": "2 cells of SrCl₂(110) on 1 of Ba₃As₁₄(010), with [001] along [100], in 69.2 Å² and 116 atoms; the film is strained by +2.3% and −1.2% in the plane and −0.8% along its normal", "values": {"valence_offset_eV": -2.89, "conduction_offset_eV": 2.0, "work_of_separation_J_per_m2": 0.38, "shortest_distance_across_A": 3.03, "interface_dipole_eV": -1.22, "alignment": "straddling (type I), with the lower conduction edge in Ba₃As₁₄ and the higher valence edge in Ba₃As₁₄"}, "standard_errors": {}, "definitions": {"valence_offset_eV": "The film's valence edge less the substrate's.", "conduction_offset_eV": "The film's conduction edge less the substrate's.", "work_of_separation_J_per_m2": "The energy to part the interface into two relaxed slabs, with the film still strained.", "shortest_distance_across_A": "The shortest distance between an atom of the substrate and one of the film.", "interface_dipole_eV": "How far joining raises the film's levels against the substrate's, from where a common vacuum level puts them."}, "search": ["the learned potential PET-MAD, with D3's dispersion, relaxed 32 placings, and has a work of separation of 0.41 J/m² for this one", "Ba₃As₁₄ ends, before relaxing and in one cell of its face, in As, As at 0.8 Å, As at 1.3 Å, BaAs at 1.8 Å (the cut goes through a plane of As₂, and leaves it partly filled, with As)", "SrCl₂ ends, before relaxing and in one cell of its face, in SrCl₂, SrCl₂ at 2.5 Å"], "other_endings": [], "bonding": "shortest distance across 3.03 Å (Sr–As, the film's atom first); contacts within 1.17 times their covalent radii and 0.7 Å of both atoms' shortest: Sr–As 2.9 per nm² at 3.03–3.50 Å, Cl–Ba 2.9 per nm² at 3.04–3.19 Å", "structure": {"cell_A": [[6.878, 0.0, 0.0], [-0.032, 10.067, 0.0], [0.0, 0.0, 60.48]], "symbols": "As As As Ba As As As As Ba As As As As Ba As As As As As As Ba As As As As Ba As As As As Ba As As As As As As Ba As As As As Ba As As As As Ba As As As As As As Ba As As As As Ba As As As As Ba As As As Sr Cl Cl Sr Cl Cl Sr Cl Cl Sr Cl Cl Sr Cl Cl Sr Cl Cl Sr Cl Cl Sr Cl Cl Sr Cl Cl Sr Cl Cl Sr Cl Cl Sr Cl Cl Sr Cl Cl Sr Cl Cl Sr Cl Cl Sr Cl Cl", "substrate_atoms": 68, "positions_from_the_learned_potential_A": [[1.08, 8.62, 6.69], [2.75, 7.13, 7.64], [1.45, 5.11, 8.07], [1.79, 0.87, 8.84], [6.26, 8.39, 8.31], [6.52, 6.11, 9.23], [2.9, 8.13, 9.88], [6.08, 1.9, 10.58], [3.47, 5.04, 10.71], [0.6, 8.01, 10.54], [3.86, 1.78, 11.43], [0.4, 3.76, 11.71], [0.67, 1.39, 12.56], [4.74, 8.78, 12.74], [5.68, 4.77, 13.16], [4.28, 2.82, 13.6], [2.55, 6.35, 13.64], [6.0, 1.32, 14.41], [0.82, 7.85, 14.46], [2.22, 9.81, 14.89], [1.32, 3.75, 15.31], [4.09, 6.43, 15.49], [3.8, 8.79, 16.37], [0.43, 6.8, 16.63], [4.18, 3.16, 17.4], [0.0, 0.0, 17.45], [2.67, 6.9, 17.5], [6.42, 3.27, 18.27], [3.05, 1.28, 18.53], [2.75, 3.64, 19.4], [5.53, 6.32, 19.58], [4.63, 0.26, 20.0], [6.02, 2.22, 20.44], [0.84, 8.75, 20.48], [4.3, 3.71, 21.25], [2.57, 7.25, 21.3], [1.17, 5.29, 21.74], [2.1, 1.28, 22.15], [6.18, 8.67, 22.33], [6.47, 6.31, 23.21], [2.96, 8.3, 23.47], [6.12, 1.87, 24.24], [3.42, 5.03, 24.29], [0.73, 8.2, 24.34], [3.88, 1.77, 25.11], [0.37, 3.76, 25.37], [0.67, 1.39, 26.24], [4.74, 8.78, 26.42], [5.68, 4.77, 26.84], [4.28, 2.82, 27.28], [2.55, 6.35, 27.32], [6.0, 1.32, 28.09], [0.82, 7.85, 28.14], [2.22, 9.81, 28.58], [1.25, 3.78, 28.94], [4.1, 6.41, 29.17], [3.8, 8.78, 30.02], [0.46, 6.83, 30.34], [3.95, 2.97, 30.95], [6.81, 0.0, 31.03], [2.71, 6.89, 31.18], [6.22, 3.14, 31.67], [2.94, 1.21, 32.39], [2.7, 3.62, 32.99], [0.02, 5.88, 33.67], [4.72, 0.29, 33.69], [6.01, 2.35, 33.97], [4.42, 4.05, 34.55], [6.82, 1.21, 53.5], [1.59, 8.76, 53.79], [5.13, 8.76, 53.79], [3.36, 8.76, 51.39], [5.06, 1.21, 51.25], [1.7, 1.21, 51.25], [6.82, 1.21, 48.84], [1.62, 8.76, 48.84], [5.09, 8.76, 48.84], [3.36, 8.76, 46.4], [5.08, 1.21, 46.4], [1.68, 1.21, 46.4], [6.82, 1.21, 43.96], [1.62, 8.76, 43.96], [5.09, 8.76, 43.96], [3.36, 8.76, 41.52], [5.08, 1.21, 41.52], [1.68, 1.21, 41.52], [6.84, 0.88, 39.16], [1.67, 8.6, 39.02], [5.04, 8.63, 39.13], [3.43, 8.99, 36.64], [4.69, 1.39, 37.38], [1.29, 0.86, 36.5], [6.8, 6.25, 53.5], [1.6, 3.73, 53.79], [5.14, 3.73, 53.79], [3.37, 3.73, 51.39], [5.04, 6.25, 51.25], [1.68, 6.24, 51.25], [6.8, 6.24, 48.84], [1.64, 3.73, 48.84], [5.11, 3.72, 48.84], [3.37, 3.73, 46.4], [5.07, 6.24, 46.4], [1.66, 6.24, 46.4], [6.8, 6.24, 43.96], [1.64, 3.73, 43.96], [5.11, 3.72, 43.96], [3.37, 3.73, 41.52], [5.07, 6.24, 41.52], [1.66, 6.24, 41.52], [6.71, 6.28, 38.98], [1.0, 3.61, 39.23], [4.41, 4.51, 38.83], [2.7, 3.34, 36.93], [5.57, 7.24, 36.04], [1.84, 6.09, 36.27]], "relaxed_positions_A": [[1.08, 8.62, 6.69], [2.75, 7.13, 7.64], [1.45, 5.11, 8.07], [1.79, 0.87, 8.84], [6.26, 8.39, 8.31], [6.52, 6.11, 9.23], [2.9, 8.13, 9.88], [6.08, 1.9, 10.58], [3.47, 5.04, 10.71], [0.6, 8.01, 10.54], [3.86, 1.78, 11.43], [0.4, 3.76, 11.71], [0.67, 1.39, 12.56], [4.74, 8.78, 12.74], [5.68, 4.77, 13.16], [4.28, 2.82, 13.6], [2.55, 6.35, 13.64], [6.0, 1.32, 14.41], [0.82, 7.85, 14.46], [2.22, 9.81, 14.89], [1.32, 3.75, 15.31], [4.09, 6.43, 15.49], [3.8, 8.79, 16.37], [0.43, 6.8, 16.63], [4.18, 3.16, 17.4], [0.0, 0.0, 17.45], [2.67, 6.9, 17.5], [6.42, 3.27, 18.27], [3.05, 1.28, 18.53], [2.75, 3.64, 19.4], [5.53, 6.32, 19.58], [4.63, 0.26, 20.0], [6.02, 2.22, 20.44], [0.84, 8.75, 20.48], [4.3, 3.71, 21.25], [2.57, 7.25, 21.3], [1.17, 5.29, 21.74], [2.1, 1.28, 22.15], [6.18, 8.67, 22.33], [6.47, 6.31, 23.21], [2.96, 8.3, 23.47], [6.12, 1.87, 24.24], [3.42, 5.03, 24.29], [0.73, 8.2, 24.34], [3.88, 1.77, 25.11], [0.37, 3.76, 25.37], [0.67, 1.39, 26.24], [4.74, 8.78, 26.42], [5.68, 4.77, 26.84], [4.28, 2.82, 27.28], [2.55, 6.35, 27.32], [6.0, 1.32, 28.09], [0.82, 7.85, 28.14], [2.22, 9.81, 28.58], [1.3, 3.76, 28.97], [4.1, 6.43, 29.17], [3.79, 8.79, 30.05], [0.45, 6.83, 30.33], [4.01, 2.96, 30.98], [6.83, 0.01, 31.06], [2.7, 6.9, 31.18], [6.26, 3.18, 31.72], [2.99, 1.22, 32.46], [2.75, 3.62, 33.03], [0.07, 5.94, 33.64], [4.76, 0.33, 33.78], [6.07, 2.37, 34.0], [4.48, 4.07, 34.58], [6.86, 1.17, 53.47], [1.63, 8.72, 53.76], [5.17, 8.72, 53.77], [3.4, 8.72, 51.37], [5.1, 1.17, 51.22], [1.74, 1.16, 51.22], [6.86, 1.17, 48.82], [1.66, 8.72, 48.82], [5.13, 8.71, 48.82], [3.4, 8.72, 46.38], [5.12, 1.17, 46.38], [1.72, 1.16, 46.38], [6.86, 1.17, 43.94], [1.66, 8.72, 43.94], [5.13, 8.71, 43.94], [3.4, 8.72, 41.5], [5.12, 1.17, 41.5], [1.72, 1.16, 41.5], [6.85, 0.83, 39.12], [1.68, 8.57, 39.04], [5.06, 8.58, 39.12], [3.41, 8.92, 36.66], [4.6, 1.36, 37.48], [1.25, 0.8, 36.47], [6.84, 6.2, 53.47], [1.64, 3.69, 53.76], [5.18, 3.68, 53.77], [3.41, 3.68, 51.37], [5.08, 6.2, 51.22], [1.72, 6.2, 51.22], [6.84, 6.2, 48.82], [1.68, 3.68, 48.82], [5.15, 3.68, 48.82], [3.41, 3.68, 46.38], [5.11, 6.2, 46.38], [1.7, 6.2, 46.38], [6.84, 6.2, 43.94], [1.68, 3.68, 43.94], [5.15, 3.68, 43.94], [3.41, 3.68, 41.5], [5.11, 6.2, 41.5], [1.7, 6.2, 41.5], [6.72, 6.24, 38.9], [0.96, 3.57, 39.19], [4.35, 4.54, 38.79], [2.65, 3.31, 36.87], [5.63, 7.27, 36.03], [1.86, 6.1, 36.29]], "largest_force_eV_per_A": 0.023}, "notes_on_the_results": {"warnings": ["Ba₃As₁₄'s bare levels, and so the dipole, are those of its partly filled plane, and may be far from a real surface's. So may the line-up, where the crystals hardly bond.", "The joined cell has rearranged, moving an atom of Ba in Ba₃As₁₄ by 1.5 Å and an atom of Cl in SrCl₂ by 1.3 Å, and another search could end elsewhere."]}, "run_times": ["structure search with the learned potential PET-MAD and D3 (116 atoms): 196 s on 16 vCPUs (AMD EPYC).", "r²SCAN+rVV10 potentials and edges of a bulk crystal in our DFT code, 2 runs (3 to 34 atoms): 4 to 16 s each on 16 vCPUs (AMD EPYC).", "HSE06 band edges of a bulk crystal in our DFT code (34 atoms): 66 s on 60 vCPUs (Intel Xeon).", "HSE06 band edges of a bulk crystal in our DFT code (3 atoms): 5 s on 16 vCPUs (AMD EPYC).", "r²SCAN+rVV10 relaxation of a slab in our DFT code, 3 runs (48 to 116 atoms): 21 to 280 s each on 16 vCPUs (AMD EPYC, Intel Xeon).", "r²SCAN+rVV10 single point of a slab in our DFT code, 3 runs (48 to 116 atoms): 46 to 185 s each on 16 vCPUs (Intel Xeon)."]}